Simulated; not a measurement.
{"formula": "FrSmZnSe3", "space_group": "Cmcm", "property": "effective masses", "method": {"name": "r²SCAN+rVV10 without spin–orbit coupling or phonons, as the bare bands' conductivity masses, averaged over each edge's carriers at 300 K", "program": "Our DFT code and BoltzTraP2 26.3.1", "known_error": "We have no test with 4f electrons in the core, and in our tests against HSE06 with spin–orbit coupling, r²SCAN's mean masses were 8% off for the electrons of 12 semiconductors and 13% off for the holes of nine, which were mostly too light."}, "notes": ["A carrier's mass is the harmonic mean over directions.", "The distance to the next band is the least at one k-point, among the states within 0.1 eV of the edge.", "Spin–orbit coupling on its heavy atoms can change the masses markedly.", "Real 4f levels, which are left out, can lie within the gap, and then take the place of a band edge.", "The remaining notes are on the crystal's structure and ground state.", "Nearly all the compounds of Fr from which the hull is built are copies of like elements' compounds, so a missing competing phase is likelier than usual.", "Sm is calculated as trivalent, with its 4f electrons held in the core, so their moment and levels are left out. Its PAW file is pslibrary's, regenerated with an added f projector that was set by agreement with VASP.", "Sm's empty 4f level may really lie below the conduction band, and narrow the gap.", "The gap in r²SCAN+rVV10 is usually too narrow, unless a real 4f level lies inside it.", "With spin–orbit coupling a gap in r²SCAN+rVV10 is usually too narrow, so it needn't be nearer the real one than the gap without.", "The ground state's values with spin–orbit coupling are our DFT code's without it, plus the changes that VASP finds in r²SCAN, since our DFT code can't add it with our PAW files that hold 4f electrons in the core."], "caution": "The crystal's structure or ground state is in some doubt; see the notes after the results.", "structure": {"cell": {"a": 4.193, "b": 16.105, "c": 11.097}, "sites": [["Fr", "4c", 0, 0.2602, 0.25], ["Sm", "4a", 0, 0, 0], ["Zn", "4c", 0, 0.5409, 0.25], ["Se", "4c", 0, 0.9477, 0.25], ["Se", "8f", 0, 0.3815, 0.5621]], "relaxed_in": "r²SCAN+rVV10", "starting_structure": "a guess, made by putting other elements into another crystal's structure, with its cell estimated from like compounds, by learned potentials and a fit to DFT's volumes"}, "values": {"electron_mass_mₑ": 0.48, "electron_masses_by_direction_mₑ": {"along a": 0.28, "along c": 0.56, "along b": 1.1}, "electron_density_of_states_mass_mₑ": 0.53, "effective_density_of_conduction_states_at_300_K_per_cm3": 9.6e+18, "conduction_bottom_at": "Γ", "distance_to_the_next_conduction_band_eV": 0.34, "hole_mass_mₑ": 0.73, "hole_masses_by_direction_mₑ": {"along a": 0.28, "along c": 2.9, "along b": 4.9}, "hole_density_of_states_mass_mₑ": 1.3, "effective_density_of_valence_states_at_300_K_per_cm3": 3.8e+19, "valence_top_at": "Γ", "distance_to_the_next_valence_band_eV": 0.0}, "ground_state": {"method": "r²SCAN+rVV10", "program": "our DFT code", "energy_above_hull_meV_per_atom": 0, "magnetic_order_without_4f_moments": "none"}, "notes_on_the_results": {"notes": ["The remaining notes are on the crystal's structure and ground state.", "The ground state's band edges weren't searched for again with spin–orbit coupling, so its gap with that may be too wide."]}, "run_times": {"this_property": ["Our DFT code, r²SCAN+rVV10 single point with band energies, 6 runs (12 atoms, 24 k-points): from 21 s (bands at 34 k-points) to 77 s (bands at 247 k-points) on 16 vCPUs (Intel Xeon), summing to 5.2 min.", "BoltzTraP2, band interpolation and Boltzmann transport (12 atoms, 6 bands, 663 irreducible k-points): 12 s on 4 vCPUs (Intel Xeon).", "Together these used 85 vCPU-minutes."]}}